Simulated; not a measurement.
{"formula": "Lu2ZnO4", "space_group": "Fd-3m", "property": "elastic stiffness", "method": {"name": "r²SCAN, from the stresses under strains of about 1% with the atoms relaxed, at 0 K", "program": "dft", "known_error": "In our tests of r²SCAN on semiconductors and insulators without moments, the bulk modulus was typically 6% from the measured one (167 crystals), and the shear modulus 4%, mostly too high (57)."}, "notes": ["The constants are the independent ones, in Voigt's notation.", "The first three moduli are a polycrystal's, as Hill's means of Reuss's and Voigt's bounds, and they give the sound speeds and the Debye temperature. The hydrostatic bulk modulus is a single crystal's, in the limit of zero pressure. The minimum conductivity is Cahill's estimate of what vibrations alone would carry in the same solid fully disordered, at high temperature, and isn't the crystal's.", "An elastically stable crystal can still have unstable vibrations.", "The remaining notes are on the crystal's structure and ground state.", "The gap in r²SCAN is typically 20 to 30% too narrow, by our tests."], "values": {"bulk_modulus_GPa": 143, "shear_modulus_GPa": 71.7, "young_modulus_GPa": 184, "poisson_ratio": 0.29, "elastically_stable": true, "elastic_constants_GPa": {"C11": 227, "C12": 102, "C44": 78.4}, "density_g_per_cm3": 8.48, "hydrostatic_bulk_modulus_GPa": 143, "bulk_modulus_bounds_GPa": [143, 143], "shear_modulus_bounds_GPa": [71.3, 72.1], "universal_anisotropy_index": 0.06, "bulk_over_shear_modulus": 2.0, "young_moduli_along_x_y_z_GPa": [164, 164, 164], "linear_compressibilities_along_x_y_z_per_TPa": [2.33, 2.33, 2.33], "longitudinal_sound_speed_km_per_s": 5.31, "transverse_sound_speed_km_per_s": 2.91, "mean_sound_speed_km_per_s": 3.24, "debye_temperature_K": 406, "minimum_lattice_thermal_conductivity_W_per_m_K": 1.1}, "structure": {"origin_choice": 2, "cell": {"a": 9.089}, "sites": [["Lu", "16c", 0, 0, 0], ["Zn", "8b", 0.375, 0.375, 0.375], ["O", "32e", 0.2439, 0.2439, 0.2439]], "relaxed_in": "r²SCAN", "starting_structure": "a guess, made by putting other elements into a structure that a learned potential had relaxed, and scaling its cell"}, "ground_state": {"method": "r²SCAN", "program": "dft", "energy_above_hull_meV_per_atom": 140, "magnetic_order": "none"}, "run_times": {"this_property": ["r²SCAN relaxation in a fixed cell for the elastic constants, 2 runs (14 atoms, 5×5×5 k-mesh, 3 steps): 10 s each on 16 vCPUs (AMD EPYC)."]}}